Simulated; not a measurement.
{"material": "P6₃mc InN(10-10) on Fdd2 TiP₂S₆(100)", "family": "junctions of semiconductors and insulators", "design": {"substrate": "TiP2S6", "film": "InN", "fit": 1}, "method": "One abrupt interface between two stoichiometric slabs in vacuum, at 0 K, with the film strained to the substrate. Indices are on the axes of each space group's standard setting. Each crystal was relaxed beforehand in r²SCAN+rVV10 in VASP. The learned potential PET-MAD ranked its faces and endings, and with D3 chose the arrangement, and but for magnetic metals and some other magnets set the film's thinning and inner displacements and each slab's far face, which DFT holds as they are. r²SCAN+rVV10 in our DFT code (PAW, 480 eV, dipole correction) relaxed up to 6 Å on each side of the interface, and the same atoms of each slab alone, for up to three pairs of endings. The values are those of the pair with the highest work of separation less the cost of its two cuts, which is the potential's less what the bare slabs gain in DFT. Band edges are those of the unstrained bulk crystals in HSE06, plus any spin–orbit shift from r²SCAN in VASP, lined up by the atoms' potentials in each slab's middle, and followed to the interface along any field there.", "check_against_measurements": {"summary": "The valence offsets were compared with published measurements on 103 pairs, whatever face was measured, and the conduction offsets on 40, many of them derived from measured gaps. They were 0.91 and 0.93 eV off (root mean square). Half of the valence offsets were within 0.38 eV, but 19 missed by over 1 eV, and the worst by 3.9 eV. Sorted afterwards, those with a face that is said to be made neutral by a partly filled plane, or with a warning of a field, did no better than predicting no change, and those with a gap of over 6 eV were about 1.2 eV off. The work and the dipole are unchecked. About a fifth of the library was added after this comparison: most of its magnets, ordered alloys and semimetals, every crystal of over 24 atoms, and those with Pr, Nd or a noble gas.", "properties": {"valence offset": {"bar": "missed, with a mean error in a change of 0.92 eV, against a bar of 0.35 and 1.76 for predicting no change", "least_change_taken_as_resolved": "0.95 eV"}, "conduction offset": {"bar": "missed, with a mean error in a change of 0.70 eV, against a bar of 0.35 and 1.42 for predicting no change", "least_change_taken_as_resolved": "0.95 eV"}}}, "known_limit": "Our DFT code often warns that a k-mesh, which is shifted off Γ, lacks the crystal's symmetry. For 107 bulk crystals with that warning, the HSE06 gaps were within 0.1 eV of VASP's. Its effect on the slabs is untested.", "warnings": ["Nothing tests how far the two crystals would react in time, or whether this interface could be grown. Other faces, endings or oxygen contents can give very different values."], "caution": "Some of these results are doubtful; see the notes after them.", "substrate": {"formula": "TiP2S6", "space_group": "Fdd2", "lattice_lengths_A": [7.633, 11.07, 21.064], "face": "(100)", "cells_in_the_ending": 1, "outer_planes_before_relaxing": "S₂, P at 1.2 Å, TiS₄ at 2.0 Å, P₂ at 3.0 Å (the cut goes through a plane of TiS₆, and leaves it partly filled, with S₂)", "on_the_relaxed_bare_face": "each element's outermost atom lies at a depth of 0.0 Å for S, 1.1 Å for P and 2.2 Å for Ti", "hse06_gap_eV": 2.33, "r2scan_rvv10_gap_without_spin_orbit_coupling_eV": 1.57, "spin_orbit_coupling_included": false, "bare_ionisation_energy_eV": 7.03, "bare_electron_affinity_eV": 4.71}, "film": {"formula": "InN", "space_group": "P6_3mc", "lattice_lengths_A": [3.54, 3.54, 5.723], "face": "(10-10)", "cells_in_the_ending": 1, "outer_planes_before_relaxing": "InN, InN at 1.0 Å", "on_the_relaxed_bare_face": "each element's outermost atom lies at a depth of 0.0 Å for N and 0.3 Å for In", "note": "The lattice lengths are the unstrained crystal's, and the bare levels the strained film's.", "hse06_gap_eV": 0.68, "r2scan_rvv10_gap_without_spin_orbit_coupling_eV": 0.04, "spin_orbit_coupling_included": true, "bare_ionisation_energy_eV": 5.87, "bare_electron_affinity_eV": 5.19}, "fit": "6 cells of InN(10-10) on 1 of TiP₂S₆(100), with [0001] along [010], in 116.6 Å² and 282 atoms; the film is strained by −0.8% and −3.3% in the plane and +1.9% along its normal", "values": {"valence_offset_eV": 0.4, "conduction_offset_eV": -1.24, "work_of_separation_J_per_m2": 1.16, "shortest_distance_across_A": 1.63, "interface_dipole_eV": -0.76, "alignment": "straddling (type I), with the lower conduction edge in InN and the higher valence edge in InN"}, "standard_errors": {}, "definitions": {"valence_offset_eV": "The film's valence edge less the substrate's.", "conduction_offset_eV": "The film's conduction edge less the substrate's.", "work_of_separation_J_per_m2": "The energy to part the interface into two relaxed slabs, with the film still strained.", "shortest_distance_across_A": "The shortest distance between an atom of the substrate and one of the film.", "interface_dipole_eV": "How far joining raises the film's levels against the substrate's, from where a common vacuum level puts them."}, "search": ["the learned potential PET-MAD, with D3's dispersion, relaxed 32 placings, and has a work of separation of 1.25 J/m² for this one", "TiP₂S₆ ends, before relaxing and in one cell of its face, in S₂, P at 1.2 Å, TiS₄ at 2.0 Å, P₂ at 3.0 Å (the cut goes through a plane of TiS₆, and leaves it partly filled, with S₂)", "InN ends, before relaxing and in one cell of its face, in InN, InN at 1.0 Å"], "other_endings": [], "bonding": "shortest distance across 1.63 Å (N–P, the film's atom first); contacts within 1.17 times their covalent radii and 0.7 Å of both atoms' shortest: N–P 0.9 per nm² at 1.63 Å, N–S 0.9 per nm² at 1.71 Å, N–Ti 0.9 per nm² at 1.87 Å, In–S 4.3 per nm² at 2.43–2.63 Å", "structure": {"cell_A": [[11.07, 0.0, 0.0], [-5.535, 10.532, 0.0], [0.0, 0.0, 57.6]], "symbols": "S S P S S Ti S S P P S S S Ti S S S P P S S S Ti S S S P P S S S Ti S S S P P S S S Ti S S S P P S S S Ti S S S P P S S S Ti S S S P P S S S Ti S S S P P S S S Ti S S S P P S S Ti S S P S S In N In N In N In N In N In N In N In N In N In N In N In N In N In N In N In N In N In N In N In N In N In N In N In N In N In N In N In N In N In N In N In N In N In N In N In N In N In N In N In N In N In N In N In N In N In N In N In N In N In N In N In N In N In N In N In N In N In N In N In N In N In N In N In N In N In N In N In N In N In N In N In N In N In N In N In N In N In N In N In N In N In N In N In N In N In N In N In N In N In N In N In N In N In N In N In N", "substrate_atoms": 90, "positions_from_the_learned_potential_A": [[7.41, 0.26, 6.69], [8.14, 3.62, 6.97], [7.43, 1.81, 7.79], [5.14, 5.65, 8.23], [5.78, 2.41, 8.84], [7.09, 4.41, 8.85], [-0.29, 1.65, 8.71], [5.67, 8.95, 8.58], [8.92, 1.78, 9.48], [5.96, 7.12, 9.34], [8.62, 3.55, 10.48], [2.42, 0.29, 10.28], [-3.23, 6.52, 9.8], [11.05, 0.0, 10.46], [2.9, 7.03, 10.68], [8.65, 0.18, 10.67], [2.54, 3.62, 10.59], [4.83, 7.13, 11.25], [2.09, 1.85, 11.49], [5.47, 8.81, 12.19], [0.33, 5.54, 12.24], [0.23, 1.64, 12.26], [2.75, 5.27, 12.37], [5.33, 1.66, 12.49], [5.2, 5.48, 12.35], [0.22, 8.88, 12.52], [3.46, 1.86, 13.23], [0.7, 7.12, 13.43], [3.02, 3.61, 14.14], [7.96, 0.27, 14.16], [2.56, 6.91, 14.19], [5.54, 0.01, 14.28], [-2.56, 6.91, 14.38], [3.11, 0.27, 14.41], [8.05, 3.61, 14.43], [-0.7, 7.12, 15.14], [7.61, 1.86, 15.34], [-0.25, 8.88, 16.05], [5.88, 5.54, 16.07], [5.75, 1.64, 16.09], [-2.77, 5.27, 16.19], [-0.21, 1.64, 16.29], [-0.34, 5.54, 16.32], [5.79, 8.88, 16.33], [9.0, 1.86, 17.04], [6.23, 7.12, 17.25], [8.56, 3.61, 17.96], [2.43, 0.27, 17.98], [-2.98, 6.91, 18.0], [0.0, 0.01, 18.1], [2.98, 6.91, 18.2], [8.64, 0.27, 18.22], [2.51, 3.61, 18.24], [4.84, 7.12, 18.95], [2.07, 1.86, 19.16], [5.28, 8.88, 19.87], [0.34, 5.54, 19.89], [0.21, 1.64, 19.91], [2.77, 5.27, 20.01], [5.32, 1.64, 20.11], [5.19, 5.54, 20.13], [0.25, 8.88, 20.15], [3.46, 1.86, 20.86], [0.71, 7.12, 21.07], [3.0, 3.6, 21.79], [8.01, 0.32, 21.82], [2.57, 6.92, 21.83], [5.53, 0.01, 21.88], [-2.53, 7.1, 22.02], [3.13, 0.25, 22.04], [8.15, 3.68, 22.0], [-0.65, 7.21, 22.82], [7.58, 1.92, 22.92], [-0.14, 8.94, 23.74], [5.83, 5.73, 23.43], [5.72, 1.76, 23.63], [8.23, 5.4, 23.6], [-0.27, 2.13, 24.51], [-0.47, 5.61, 24.06], [5.3, 8.96, 24.16], [8.81, 1.99, 24.78], [5.97, 7.19, 24.81], [7.98, 3.73, 25.53], [-3.15, 7.21, 25.49], [0.09, 0.19, 25.86], [2.85, 7.07, 25.76], [8.44, 0.19, 25.66], [4.65, 6.51, 26.48], [2.29, 0.5, 25.52], [4.56, 4.29, 26.55], [10.08, 0.2, 50.6], [2.53, 0.2, 50.91], [-3.57, 8.98, 49.89], [5.37, 8.98, 49.79], [-0.83, 1.96, 47.7], [2.57, 1.96, 47.77], [1.97, 0.2, 46.7], [10.89, 0.2, 46.68], [10.26, 0.21, 44.63], [2.57, 0.21, 44.64], [-3.58, 8.98, 43.57], [5.34, 8.98, 43.56], [-0.81, 1.96, 41.51], [2.57, 1.96, 41.51], [1.96, 0.21, 40.44], [10.88, 0.21, 40.44], [10.26, 0.21, 38.38], [2.57, 0.21, 38.38], [-3.58, 8.98, 37.32], [5.34, 8.98, 37.31], [-0.81, 1.96, 35.25], [2.57, 1.96, 35.26], [1.96, 0.21, 34.19], [10.88, 0.21, 34.19], [10.26, 0.18, 32.12], [2.57, 0.21, 32.11], [-3.61, 8.99, 31.07], [5.31, 8.96, 30.97], [-0.77, 1.94, 28.91], [2.59, 2.02, 29.01], [2.2, 0.23, 27.94], [10.98, 0.13, 27.75], [4.54, 0.2, 50.6], [8.07, 0.2, 50.91], [1.97, 8.98, 49.89], [-0.17, 8.98, 49.79], [4.71, 1.96, 47.7], [8.1, 1.96, 47.77], [7.51, 0.2, 46.7], [5.35, 0.2, 46.68], [4.72, 0.21, 44.63], [8.11, 0.21, 44.64], [1.96, 8.98, 43.57], [-0.19, 8.98, 43.56], [4.72, 1.96, 41.51], [8.11, 1.96, 41.51], [7.49, 0.21, 40.44], [5.34, 0.21, 40.44], [4.72, 0.21, 38.38], [8.11, 0.21, 38.38], [1.96, 8.98, 37.32], [-0.19, 8.98, 37.31], [4.72, 1.96, 35.25], [8.11, 1.96, 35.26], [7.49, 0.21, 34.19], [5.34, 0.21, 34.19], [4.73, 0.22, 32.13], [8.11, 0.19, 32.12], [1.93, 8.98, 31.05], [-0.21, 8.99, 31.08], [4.71, 1.93, 29.03], [8.13, 1.9, 28.97], [7.26, 0.2, 27.99], [5.19, 0.22, 27.97], [-0.99, 3.71, 50.6], [2.53, 3.71, 50.91], [1.97, 1.96, 49.89], [-0.17, 1.96, 49.79], [-0.83, 5.47, 47.7], [2.57, 5.47, 47.77], [1.97, 3.71, 46.7], [-0.18, 3.72, 46.68], [-0.81, 3.72, 44.63], [2.57, 3.72, 44.64], [1.96, 1.96, 43.57], [-0.19, 1.96, 43.56], [-0.81, 5.47, 41.51], [2.57, 5.47, 41.51], [1.96, 3.72, 40.44], [-0.19, 3.72, 40.44], [-0.81, 3.72, 38.38], [2.57, 3.72, 38.38], [1.96, 1.96, 37.32], [-0.19, 1.96, 37.31], [-0.81, 5.47, 35.25], [2.57, 5.47, 35.26], [1.96, 3.72, 34.19], [-0.19, 3.72, 34.19], [-0.8, 3.67, 32.13], [2.56, 3.72, 32.12], [1.93, 1.96, 31.08], [-0.22, 1.91, 31.0], [-0.79, 5.42, 28.98], [2.54, 5.51, 29.07], [1.85, 3.76, 28.05], [-0.21, 3.69, 27.91], [4.54, 3.71, 50.6], [8.07, 3.71, 50.91], [7.5, 1.96, 49.89], [5.37, 1.96, 49.79], [4.71, 5.47, 47.7], [8.1, 5.47, 47.77], [7.51, 3.71, 46.7], [5.35, 3.72, 46.68], [4.72, 3.72, 44.63], [8.11, 3.72, 44.64], [7.49, 1.96, 43.57], [5.34, 1.96, 43.56], [4.72, 5.47, 41.51], [8.11, 5.47, 41.51], [7.49, 3.72, 40.44], [5.34, 3.72, 40.44], [4.72, 3.72, 38.38], [8.11, 3.72, 38.38], [7.49, 1.96, 37.32], [5.34, 1.96, 37.31], [4.72, 5.47, 35.25], [8.11, 5.47, 35.26], [7.49, 3.72, 34.19], [5.34, 3.72, 34.19], [4.71, 3.7, 32.17], [8.12, 3.68, 32.13], [7.51, 1.94, 31.08], [5.36, 2.0, 31.06], [4.64, 5.46, 29.29], [8.08, 5.43, 29.03], [7.54, 3.68, 28.03], [5.36, 3.86, 27.99], [-0.99, 7.22, 50.6], [2.53, 7.22, 50.91], [1.97, 5.47, 49.89], [-0.17, 5.47, 49.79], [-0.83, 8.98, 47.7], [2.57, 8.98, 47.77], [1.97, 7.23, 46.7], [-0.18, 7.23, 46.68], [-0.81, 7.23, 44.63], [2.57, 7.23, 44.64], [1.96, 5.47, 43.57], [-0.19, 5.47, 43.56], [-0.81, 8.98, 41.51], [2.57, 8.98, 41.51], [1.96, 7.23, 40.44], [-0.19, 7.23, 40.44], [-0.81, 7.23, 38.38], [2.57, 7.23, 38.38], [1.96, 5.47, 37.32], [-0.19, 5.47, 37.31], [-0.81, 8.98, 35.25], [2.57, 8.98, 35.26], [1.96, 7.23, 34.19], [-0.19, 7.23, 34.19], [-0.82, 7.24, 32.14], [2.57, 7.24, 32.12], [1.87, 5.48, 31.14], [-0.26, 5.45, 31.09], [-0.83, 8.96, 29.0], [2.56, 8.99, 28.94], [1.72, 7.22, 28.02], [-0.35, 7.21, 27.98], [4.54, 7.22, 50.6], [-3.0, 7.22, 50.91], [7.5, 5.47, 49.89], [5.37, 5.47, 49.79], [4.71, 8.98, 47.7], [-2.97, 8.98, 47.77], [-3.56, 7.23, 46.7], [5.35, 7.23, 46.68], [4.72, 7.23, 44.63], [-2.96, 7.23, 44.64], [7.49, 5.47, 43.57], [5.34, 5.47, 43.56], [4.72, 8.98, 41.51], [-2.96, 8.98, 41.51], [-3.58, 7.23, 40.44], [5.34, 7.23, 40.44], [4.72, 7.23, 38.38], [-2.96, 7.23, 38.38], [7.49, 5.47, 37.32], [5.34, 5.47, 37.31], [4.72, 8.98, 35.25], [-2.96, 8.98, 35.26], [-3.58, 7.23, 34.19], [5.34, 7.23, 34.19], [4.71, 7.27, 32.16], [-2.97, 7.25, 32.13], [7.55, 5.46, 31.13], [5.4, 5.49, 31.2], [4.68, 9.02, 28.92], [-3.03, 8.96, 28.99], [-3.46, 7.18, 28.01], [5.28, 7.06, 27.87]], "relaxed_positions_A": [[7.41, 0.26, 6.69], [8.14, 3.62, 6.97], [7.43, 1.81, 7.79], [5.14, 5.65, 8.23], [5.78, 2.41, 8.84], [7.09, 4.41, 8.85], [-0.29, 1.65, 8.71], [5.67, 8.95, 8.58], [8.92, 1.78, 9.48], [5.96, 7.12, 9.34], [8.62, 3.55, 10.48], [2.42, 0.29, 10.28], [-3.23, 6.52, 9.8], [11.05, 0.0, 10.46], [2.9, 7.03, 10.68], [8.65, 0.18, 10.67], [2.54, 3.62, 10.59], [4.83, 7.13, 11.25], [2.09, 1.85, 11.49], [5.47, 8.81, 12.19], [0.33, 5.54, 12.24], [0.23, 1.64, 12.26], [2.75, 5.27, 12.37], [5.33, 1.66, 12.49], [5.2, 5.48, 12.35], [0.22, 8.88, 12.52], [3.46, 1.86, 13.23], [0.7, 7.12, 13.43], [3.02, 3.61, 14.14], [7.96, 0.27, 14.16], [2.56, 6.91, 14.19], [5.54, 0.01, 14.28], [-2.56, 6.91, 14.38], [3.11, 0.27, 14.41], [8.05, 3.61, 14.43], [-0.7, 7.12, 15.14], [7.61, 1.86, 15.34], [-0.25, 8.88, 16.05], [5.88, 5.54, 16.07], [5.75, 1.64, 16.09], [-2.77, 5.27, 16.19], [-0.21, 1.64, 16.29], [-0.34, 5.54, 16.32], [5.79, 8.88, 16.33], [9.0, 1.86, 17.04], [6.23, 7.12, 17.25], [8.56, 3.61, 17.96], [2.43, 0.27, 17.98], [-2.98, 6.91, 18.0], [0.0, 0.01, 18.1], [2.98, 6.91, 18.2], [8.64, 0.27, 18.22], [2.51, 3.61, 18.24], [4.84, 7.12, 18.95], [2.07, 1.86, 19.16], [5.28, 8.88, 19.87], [0.34, 5.54, 19.89], [0.21, 1.64, 19.91], [2.77, 5.27, 20.01], [5.32, 1.64, 20.11], [5.19, 5.54, 20.13], [0.25, 8.88, 20.15], [3.46, 1.86, 20.86], [0.69, 7.12, 21.08], [3.01, 3.61, 21.78], [8.02, 0.31, 21.81], [2.56, 6.91, 21.83], [5.56, 0.02, 21.9], [-2.55, 7.12, 22.0], [3.13, 0.27, 22.05], [8.09, 3.69, 21.93], [-0.71, 7.2, 22.8], [7.61, 1.95, 22.89], [-0.16, 8.93, 23.72], [5.8, 5.71, 23.42], [5.75, 1.75, 23.65], [8.22, 5.34, 23.65], [-0.26, 2.15, 24.55], [-0.47, 5.61, 24.03], [5.28, 8.94, 24.15], [8.82, 2.01, 24.77], [5.97, 7.17, 24.78], [7.97, 3.74, 25.51], [-3.15, 7.22, 25.47], [0.03, 0.16, 25.88], [2.86, 7.08, 25.76], [8.44, 0.19, 25.64], [4.65, 6.51, 26.48], [2.25, 0.44, 25.5], [4.56, 4.29, 26.53], [10.08, 0.19, 50.63], [2.53, 0.19, 50.93], [-3.57, 8.97, 49.91], [5.36, 8.97, 49.82], [-0.83, 1.95, 47.72], [2.57, 1.95, 47.79], [1.97, 0.2, 46.73], [10.89, 0.2, 46.71], [10.26, 0.2, 44.65], [2.57, 0.2, 44.66], [-3.58, 8.97, 43.59], [5.34, 8.98, 43.59], [-0.81, 1.95, 41.53], [2.57, 1.96, 41.53], [1.95, 0.2, 40.47], [10.87, 0.2, 40.46], [10.26, 0.2, 38.4], [2.57, 0.2, 38.41], [-3.58, 8.97, 37.34], [5.34, 8.98, 37.33], [-0.81, 1.95, 35.28], [2.57, 1.96, 35.28], [1.95, 0.2, 34.21], [10.87, 0.2, 34.21], [10.26, 0.18, 32.14], [2.57, 0.21, 32.13], [-3.6, 8.99, 31.08], [5.31, 8.96, 30.98], [-0.77, 1.92, 28.93], [2.58, 2.01, 29.01], [2.22, 0.23, 27.92], [10.96, 0.11, 27.74], [4.54, 0.19, 50.63], [8.07, 0.19, 50.93], [1.96, 8.97, 49.91], [-0.17, 8.97, 49.82], [4.71, 1.95, 47.72], [8.1, 1.95, 47.79], [7.5, 0.2, 46.73], [5.35, 0.2, 46.71], [4.72, 0.2, 44.65], [8.11, 0.2, 44.66], [1.95, 8.97, 43.59], [-0.2, 8.98, 43.59], [4.72, 1.95, 41.53], [8.11, 1.96, 41.53], [7.49, 0.2, 40.47], [5.34, 0.2, 40.46], [4.72, 0.2, 38.4], [8.11, 0.2, 38.41], [1.95, 8.97, 37.34], [-0.2, 8.98, 37.33], [4.72, 1.95, 35.28], [8.11, 1.96, 35.28], [7.49, 0.2, 34.21], [5.34, 0.2, 34.21], [4.73, 0.22, 32.15], [8.11, 0.18, 32.14], [1.93, 8.98, 31.06], [-0.21, 8.99, 31.1], [4.71, 1.96, 29.04], [8.13, 1.89, 28.99], [7.26, 0.19, 27.99], [5.18, 0.22, 27.99], [-0.99, 3.71, 50.63], [2.53, 3.7, 50.93], [1.96, 1.95, 49.91], [-0.17, 1.95, 49.82], [-0.83, 5.46, 47.72], [2.57, 5.46, 47.79], [1.97, 3.71, 46.73], [-0.18, 3.71, 46.71], [-0.81, 3.71, 44.65], [2.57, 3.71, 44.66], [1.95, 1.95, 43.59], [-0.2, 1.96, 43.59], [-0.81, 5.47, 41.53], [2.57, 5.47, 41.53], [1.95, 3.71, 40.47], [-0.2, 3.71, 40.46], [-0.81, 3.71, 38.4], [2.57, 3.71, 38.41], [1.95, 1.95, 37.34], [-0.2, 1.96, 37.33], [-0.81, 5.47, 35.28], [2.57, 5.47, 35.28], [1.95, 3.71, 34.21], [-0.2, 3.71, 34.21], [-0.8, 3.66, 32.15], [2.56, 3.71, 32.14], [1.93, 1.96, 31.09], [-0.22, 1.9, 31.02], [-0.81, 5.42, 29.0], [2.55, 5.5, 29.08], [1.84, 3.76, 28.04], [-0.23, 3.68, 27.94], [4.54, 3.71, 50.63], [8.07, 3.7, 50.93], [7.5, 1.95, 49.91], [5.36, 1.95, 49.82], [4.71, 5.46, 47.72], [8.1, 5.46, 47.79], [7.5, 3.71, 46.73], [5.35, 3.71, 46.71], [4.72, 3.71, 44.65], [8.11, 3.71, 44.66], [7.49, 1.95, 43.59], [5.34, 1.96, 43.59], [4.72, 5.47, 41.53], [8.11, 5.47, 41.53], [7.49, 3.71, 40.47], [5.34, 3.71, 40.46], [4.72, 3.71, 38.4], [8.11, 3.71, 38.41], [7.49, 1.95, 37.34], [5.34, 1.96, 37.33], [4.72, 5.47, 35.28], [8.11, 5.47, 35.28], [7.49, 3.71, 34.21], [5.34, 3.71, 34.21], [4.7, 3.7, 32.2], [8.12, 3.68, 32.15], [7.51, 1.94, 31.09], [5.35, 2.0, 31.08], [4.65, 5.45, 29.3], [8.07, 5.43, 29.05], [7.56, 3.68, 28.03], [5.37, 3.86, 27.98], [-0.99, 7.22, 50.63], [2.53, 7.21, 50.93], [1.96, 5.46, 49.91], [-0.17, 5.46, 49.82], [-0.83, 8.97, 47.72], [2.57, 8.97, 47.79], [1.97, 7.22, 46.73], [-0.18, 7.22, 46.71], [-0.81, 7.22, 44.65], [2.57, 7.22, 44.66], [1.95, 5.46, 43.59], [-0.2, 5.47, 43.59], [-0.81, 8.98, 41.53], [2.57, 8.98, 41.53], [1.95, 7.22, 40.47], [-0.2, 7.22, 40.46], [-0.81, 7.22, 38.4], [2.57, 7.22, 38.41], [1.95, 5.46, 37.34], [-0.2, 5.47, 37.33], [-0.81, 8.98, 35.28], [2.57, 8.98, 35.28], [1.95, 7.22, 34.21], [-0.2, 7.22, 34.21], [-0.82, 7.24, 32.16], [2.56, 7.24, 32.14], [1.87, 5.47, 31.15], [-0.26, 5.45, 31.11], [-0.83, 8.96, 29.02], [2.56, 8.98, 28.95], [1.72, 7.21, 28.03], [-0.36, 7.2, 28.0], [4.54, 7.22, 50.63], [-3.0, 7.21, 50.93], [7.5, 5.46, 49.91], [5.36, 5.46, 49.82], [4.71, 8.97, 47.72], [-2.97, 8.97, 47.79], [-3.57, 7.22, 46.73], [5.35, 7.22, 46.71], [4.72, 7.22, 44.65], [-2.96, 7.22, 44.66], [7.49, 5.46, 43.59], [5.34, 5.47, 43.59], [4.72, 8.98, 41.53], [-2.96, 8.98, 41.53], [-3.58, 7.22, 40.47], [5.34, 7.22, 40.46], [4.72, 7.22, 38.4], [-2.96, 7.22, 38.41], [7.49, 5.46, 37.34], [5.34, 5.47, 37.33], [4.72, 8.98, 35.28], [-2.96, 8.98, 35.28], [-3.58, 7.22, 34.21], [5.34, 7.22, 34.21], [4.7, 7.27, 32.18], [-2.97, 7.25, 32.15], [7.54, 5.46, 31.15], [5.4, 5.48, 31.22], [4.68, 9.0, 28.93], [-3.04, 8.96, 29.0], [-3.47, 7.17, 27.99], [5.29, 7.06, 27.87]], "largest_force_eV_per_A": 0.061}, "notes_on_the_results": {"warnings": ["TiP₂S₆'s bare levels, and so the dipole, are those of its partly filled plane, and may be far from a real surface's. So may the line-up, where the crystals hardly bond.", "The slab of InN carries a field, by which its levels are put 0.12 eV lower at the interface than in its middle. The values are less sure for that.", "r²SCAN all but closes InN's gap, so its edges are less sure.", "The joined cell has next to no gap in r²SCAN, so the offsets depend on how the states there are filled.", "The joined cell has rearranged, moving an atom of S in TiP₂S₆ by 3.8 Å, and another search could end elsewhere.", "The crystals have begun to react or mix, and the values include that. These atoms have lost at least half of their shortest bonds to their own crystal, and are bonded to the other: 1 S of TiP₂S₆ (from P to In).", "Alone, the slab of TiP₂S₆ has rearranged, moving an atom of Ti by 1.5 Å. Its bare levels are that slab's, and the work is measured against it."]}, "run_times": ["structure search with the learned potential PET-MAD and D3 (282 atoms): 912 s on 16 vCPUs (AMD EPYC).", "r²SCAN+rVV10 potentials and edges of a bulk crystal in our DFT code, 2 runs (4 to 18 atoms): 4 to 48 s each on 16 vCPUs (AMD EPYC, Intel Xeon).", "HSE06 band edges of a bulk crystal in our DFT code, 2 runs (4 to 18 atoms): 6 to 22 s each on 16 vCPUs (AMD EPYC).", "r²SCAN+rVV10 relaxation of a slab in our DFT code, 3 runs (90 to 282 atoms): 59 to 1,526 s each on 16 vCPUs (AMD EPYC, Intel Xeon).", "r²SCAN+rVV10 single point of a slab in our DFT code, 3 runs (90 to 282 atoms): 26 to 491 s each on 16 vCPUs (AMD EPYC)."]}